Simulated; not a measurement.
{"material": "P6/mmm NbB₂(10-11) on R-3 ZnGeO₃(0001)", "family": "metals on semiconductors and insulators", "design": {"substrate": "ZnGeO3", "film": "NbB2", "fit": 1}, "method": "One abrupt interface between two stoichiometric slabs in vacuum, at 0 K, with the film strained to the substrate. Indices are on the axes of each space group's standard setting. Each crystal was relaxed beforehand in r²SCAN+rVV10 in VASP. The learned potential PET-MAD ranked its faces and endings, and with D3 chose the arrangement, and but for magnetic metals and some other magnets set the film's thinning and inner displacements and each slab's far face, which DFT holds as they are. r²SCAN+rVV10 in our DFT code (PAW, 480 eV, dipole correction) relaxed up to 6 Å on each side of the interface, and the same atoms of each slab alone, for up to three pairs of endings. The values are those of the pair with the highest work of separation less the cost of its two cuts, which is the potential's less what the bare slabs gain in DFT. Band edges are those of the unstrained bulk crystals in HSE06, plus any spin–orbit shift from r²SCAN in VASP, lined up by the atoms' potentials in each slab's middle, and followed to the interface along any field there.", "check_against_measurements": {"summary": "The barriers were compared with published measurements on 249 pairs, whatever face was measured and with a pair's two barriers related by its measured gap, and were 0.45 eV off for electrons and 0.53 for holes (root mean square), with the largest misses on wide gaps. Their differences between two substrates under one metal beat predicting none, though for electrons only narrowly without the gaps of over 5 eV, but those between two metals on one substrate didn't: they were 0.44 eV off against 0.38, though 70% of those measured at 0.2 eV or more had the right sign. The works were compared with those of 62 pairs, mostly from liquid drops on ceramics or glass and then raised by 28% (the median by which the solid metals' calculated surface energies exceed their liquids' measured surface tensions), and were 0.76 J/m² too high on average, most of all on nitrides, SiC and diamond, and their differences were worse than predicting none (1.04 against 0.54 J/m²). The dipole is unchecked. Where two metals' barriers were calculated to differ by 0.65 eV or more, the measured difference was typically a third of that, so a ranking of metals is the calculation's, and may not hold in real contacts. The 25 electron barriers that were calculated at 0.6 eV or less, with 1.5 eV or more for holes, were 0.5 eV too low on average. About a fifth of the library was added after this comparison: most of its magnets, ordered alloys and semimetals, every crystal of over 24 atoms, and those with Pr, Nd or a noble gas. Eleven electron barriers with those metals, seven of them Cr's, were then 0.77 eV off, or 0.43 without Cr on BN, which was 2.2 eV too low. Three more were stopped unfinished.", "properties": {"electron barrier": {"bar": "missed, with an error in a change of substrate of 0.63 eV, against a bar of 0.40 and 1.31 for predicting no change", "least_change_taken_as_resolved": "0.65 eV"}, "hole barrier": {"bar": "missed, with an error in a change of substrate of 0.80 eV, against a bar of 0.40 and 1.71 for predicting no change", "least_change_taken_as_resolved": "0.8 eV"}}, "failed": {"a barrier's change between two metals on one substrate": "an error of 0.44 eV, against a bar of 0.40 and 0.38 for predicting no change", "work of separation": "an error in a change of 1.04 J/m², against a bar of 0.45 and 0.54 for predicting no change"}}, "known_limit": "Against measurements of liquid metals on crystals with a gap, this method's works of separation did worse than predicting no change. They are those of ideal, clean faces, and can be many times the measured ones, above all on diamond, SiC and nitrides. Our DFT code often warns that a k-mesh, which is shifted off Γ, lacks the crystal's symmetry. For 107 bulk crystals with that warning, the HSE06 gaps were within 0.1 eV of VASP's. Its effect on the slabs is untested.", "warnings": ["Nothing tests how far the two crystals would react in time, or whether this interface could be grown. Other faces, endings or oxygen contents can give very different values."], "substrate": {"formula": "ZnGeO3", "space_group": "R-3", "lattice_lengths_A": [4.965, 4.965, 13.788], "face": "(0001)", "cells_in_the_ending": 1, "outer_planes_before_relaxing": "Zn, O₃ at 0.8 Å, Ge₂ at 1.8 Å, O₃ at 2.9 Å", "on_the_relaxed_bare_face": "each element's outermost atom lies at a depth of 0.0 Å for Zn, 0.3 Å for O and 1.2 Å for Ge", "hse06_gap_eV": 4.46, "r2scan_rvv10_gap_without_spin_orbit_coupling_eV": 3.2, "spin_orbit_coupling_included": true, "bare_ionisation_energy_eV": 7.71, "bare_electron_affinity_eV": 3.24}, "film": {"formula": "NbB2", "space_group": "P6/mmm", "lattice_lengths_A": [3.098, 3.098, 3.32], "face": "(10-11)", "cells_in_the_ending": 1, "outer_planes_before_relaxing": "B, Nb at 0.3 Å, B at 0.7 Å, B at 2.1 Å", "on_the_relaxed_bare_face": "each element's outermost atom lies at a depth of 0.0 Å for B and 0.4 Å for Nb", "note": "The lattice lengths are the unstrained crystal's, and the bare levels the strained film's.", "bare_work_function_eV": 4.39}, "fit": "5 cells of NbB₂(10-11) on 3 of ZnGeO₃(0001), with [4-51-3] along [10-10], in 64.1 Å² and 210 atoms; the film is strained by +0.8% and −3.8% in the plane and +1.0% along its normal", "values": {"electron_barrier_eV": 1.12, "hole_barrier_eV": 3.34, "work_of_separation_J_per_m2": 1.14, "shortest_distance_across_A": 2.09, "interface_dipole_eV": 0.03}, "standard_errors": {}, "definitions": {"electron_barrier_eV": "The substrate's conduction edge less the Fermi level.", "hole_barrier_eV": "The Fermi level less the substrate's valence edge.", "work_of_separation_J_per_m2": "The energy to part the interface into two relaxed slabs, with the film still strained.", "shortest_distance_across_A": "The shortest distance between an atom of the substrate and one of the film.", "interface_dipole_eV": "How far joining raises the film's levels against the substrate's, from where a common vacuum level puts them."}, "search": ["the learned potential PET-MAD, with D3's dispersion, relaxed 32 placings, and has a work of separation of 1.29 J/m² for this one", "ZnGeO₃ ends, before relaxing and in one cell of its face, in Zn, O₃ at 0.8 Å, Ge₂ at 1.8 Å, O₃ at 2.9 Å", "NbB₂ ends, before relaxing and in one cell of its face, in B, Nb at 0.3 Å, B at 0.7 Å, B at 2.1 Å"], "other_endings": [], "bonding": "shortest distance across 2.09 Å (B–Zn, the film's atom first); contacts within 1.17 times their covalent radii and 0.7 Å of both atoms' shortest: B–Zn 4.7 per nm² at 2.09–2.22 Å", "structure": {"cell_A": [[0.0, 8.6, 0.0], [-7.448, -4.3, 0.0], [0.0, 0.0, 43.2]], "symbols": "Zn O O O Ge Ge O O O Zn Zn O O O Ge Ge O O O Zn Zn O O O Ge Ge O O O Zn Zn O O O Ge Ge O O O Zn Zn O O O Ge Ge O O O Zn Zn O O O Ge Ge O O O Zn Zn O O O Ge Ge O O O Zn Zn O O O Ge Ge O O O Zn Zn O O O Ge Ge O O O Zn Zn O O O Ge Ge O O O Zn Zn O O O Ge Ge O O O Zn Zn O O O Ge Ge O O O Zn B Nb B B Nb B B Nb B B Nb B B Nb B B Nb B B Nb B B Nb B B Nb B B Nb B B Nb B B Nb B B Nb B B Nb B B Nb B B Nb B B Nb B B Nb B B Nb B B Nb B B Nb B B Nb B B Nb B B Nb B B Nb B B Nb B B Nb B B Nb B B Nb B B Nb B", "substrate_atoms": 120, "positions_from_the_learned_potential_A": [[-2.48, 4.3, 6.74], [-3.39, 2.68, 7.02], [-0.95, 1.6, 7.01], [-3.11, 0.02, 7.01], [-4.97, 2.87, 7.97], [-2.48, 1.43, 8.13], [-4.1, 1.6, 9.12], [-6.5, 2.75, 9.12], [-4.3, 4.25, 9.12], [-2.48, 4.3, 9.94], [-4.97, 2.87, 10.84], [-0.86, 1.25, 11.63], [-3.46, 0.12, 11.63], [-3.13, 2.93, 11.63], [-2.48, 1.43, 12.53], [-2.48, 4.3, 12.83], [-1.62, 0.19, 13.74], [-3.99, 1.31, 13.74], [-1.83, 2.8, 13.74], [-4.97, 2.87, 14.52], [-2.48, 1.43, 15.44], [-5.82, 4.11, 16.22], [-3.46, 2.99, 16.22], [-5.62, 1.5, 16.22], [-4.97, 0.0, 17.13], [-4.97, 2.87, 17.43], [-6.59, 3.05, 18.34], [-3.99, 4.18, 18.34], [-4.32, 1.37, 18.34], [-2.49, 1.42, 19.08], [-2.49, 4.26, 20.01], [-3.38, 2.69, 20.89], [-1.02, 1.54, 20.84], [-3.16, 0.02, 20.78], [-5.0, 2.85, 21.84], [-2.55, 1.36, 21.97], [-4.15, 1.52, 22.89], [-6.51, 2.68, 23.06], [-4.38, 4.29, 22.96], [-5.04, -0.08, 23.53], [-4.96, -0.0, 6.74], [-5.87, -1.62, 7.02], [-3.43, 5.9, 7.01], [-5.59, 4.32, 7.01], [-0.0, 2.87, 7.97], [-4.97, 5.73, 8.13], [-6.58, -2.7, 9.12], [-1.53, 2.75, 9.12], [-6.78, -0.05, 9.12], [-4.96, -0.0, 9.94], [-7.45, -1.43, 10.84], [-3.34, 5.55, 11.63], [-5.94, 4.42, 11.63], [-5.62, -1.37, 11.63], [-4.97, 5.73, 12.53], [-4.97, -0.0, 12.83], [-4.11, 4.49, 13.74], [-6.47, -2.99, 13.74], [-4.32, -1.5, 13.74], [-0.0, 2.87, 14.52], [-4.97, 5.73, 15.44], [-0.86, 4.11, 16.22], [-5.94, -1.31, 16.22], [-0.65, 1.5, 16.22], [-7.45, 4.3, 17.13], [-0.0, 2.87, 17.43], [-1.62, 3.05, 18.34], [-6.47, -0.12, 18.34], [-6.8, -2.93, 18.34], [-4.96, 5.74, 19.04], [-5.0, -0.01, 20.02], [-5.89, -1.6, 20.83], [-3.49, 5.82, 20.76], [-5.66, 4.29, 20.83], [-0.05, 2.8, 21.84], [-5.01, 5.71, 21.91], [-6.59, -2.74, 22.85], [-1.58, 2.54, 23.07], [-6.96, -0.02, 23.13], [-0.09, -0.01, 23.52], [-7.45, 4.3, 6.74], [-0.91, 6.98, 7.02], [-5.92, 1.6, 7.01], [-0.62, 4.32, 7.01], [-2.48, 7.17, 7.97], [-0.0, 5.73, 8.13], [-1.62, 5.9, 9.12], [-4.01, -1.55, 9.12], [-1.82, -0.05, 9.12], [-7.45, 4.3, 9.94], [-2.48, -1.43, 10.84], [-5.82, 1.25, 11.63], [-0.97, 4.42, 11.63], [-0.65, 7.23, 11.63], [-7.45, 1.43, 12.53], [-0.0, 8.6, 12.83], [-6.59, 0.19, 13.74], [-1.51, 5.61, 13.74], [-6.8, 2.8, 13.74], [-2.48, 7.17, 14.52], [0.0, 5.73, 15.44], [-3.34, -0.19, 16.22], [-0.97, 7.29, 16.22], [-3.13, 5.8, 16.22], [-2.48, 4.3, 17.13], [-2.48, 7.17, 17.43], [-4.11, -1.25, 18.34], [-1.51, -0.12, 18.34], [-1.83, 5.67, 18.34], [-0.0, 5.75, 19.08], [-0.02, -0.01, 20.02], [-0.88, 6.97, 20.83], [-5.98, 1.52, 20.89], [-0.69, 4.28, 20.91], [-2.52, 7.12, 21.75], [-0.05, 5.71, 22.01], [-1.66, 5.87, 22.85], [-4.06, -1.61, 22.85], [-1.93, -0.1, 22.95], [-2.5, 4.24, 23.44], [-4.28, 1.78, 36.46], [-6.57, 1.39, 36.07], [-4.47, 0.17, 36.03], [-3.53, -0.37, 34.41], [-4.38, 1.84, 34.05], [-2.29, 0.63, 33.71], [-5.78, 0.93, 32.31], [-3.67, -0.29, 31.96], [-4.57, 1.95, 31.61], [-3.58, 1.38, 30.2], [-5.97, 1.04, 29.84], [-3.86, -0.18, 29.5], [-5.88, 2.7, 28.08], [-3.76, 1.48, 27.77], [-6.13, 1.13, 27.37], [-5.12, 0.57, 25.86], [-6.04, 2.77, 25.66], [-3.85, 1.55, 25.36], [-5.77, -0.8, 36.46], [-0.61, 3.11, 36.07], [-5.96, -2.41, 36.03], [-5.02, 5.65, 34.41], [-5.87, -0.74, 34.05], [-3.77, -1.95, 33.71], [-7.27, -1.65, 32.31], [-5.16, -2.87, 31.96], [-6.06, -0.63, 31.61], [-5.07, -1.2, 30.2], [-0.01, 2.76, 29.84], [-5.35, -2.76, 29.5], [-7.36, 0.12, 28.07], [-5.26, -1.09, 27.76], [-0.17, 2.85, 27.37], [-6.62, -2.02, 25.85], [-0.03, 4.5, 25.66], [-5.33, -1.05, 25.44], [-7.26, -3.38, 36.46], [-2.1, 0.53, 36.07], [-0.0, 7.91, 36.03], [-6.51, 3.07, 34.41], [-7.36, -3.32, 34.05], [-5.26, 4.07, 33.71], [-1.31, 0.07, 32.31], [-6.65, 3.15, 31.96], [-0.1, 1.09, 31.61], [-6.56, -3.78, 30.2], [-1.5, 0.18, 29.85], [-6.84, 3.26, 29.5], [-1.4, 1.85, 28.08], [-6.75, -3.68, 27.75], [-1.65, 0.27, 27.39], [-0.67, -0.31, 25.87], [-1.55, 1.94, 25.67], [-6.84, -3.61, 25.42], [-2.79, 4.36, 36.46], [-5.08, 3.97, 36.07], [-2.98, 2.75, 36.03], [-2.04, 2.21, 34.41], [-2.89, 4.42, 34.05], [-0.8, 3.21, 33.71], [-4.29, 3.51, 32.31], [-2.18, 2.29, 31.96], [-3.08, 4.53, 31.61], [-2.1, 3.96, 30.2], [-4.48, 3.62, 29.85], [-2.37, 2.4, 29.5], [-4.38, 5.28, 28.09], [-2.28, 4.07, 27.76], [-4.64, 3.69, 27.38], [-3.66, 3.12, 25.87], [-4.51, 5.34, 25.72], [-2.38, 4.14, 25.48], [-1.3, 6.94, 36.46], [-3.59, -2.05, 36.07], [-1.49, 5.33, 36.03], [-0.55, 4.79, 34.41], [-1.4, 7.0, 34.05], [-6.75, 1.49, 33.71], [-2.8, 6.09, 32.31], [-0.7, 4.87, 31.96], [-1.59, 7.11, 31.61], [-0.61, 6.54, 30.2], [-2.99, 6.2, 29.85], [-0.88, 4.98, 29.5], [-2.89, -0.74, 28.09], [-0.78, 6.65, 27.77], [-3.14, 6.29, 27.4], [-2.16, 5.74, 25.89], [-3.0, -0.66, 25.72], [-0.9, 6.7, 25.4]], "relaxed_positions_A": [[-2.48, 4.3, 6.74], [-3.39, 2.68, 7.02], [-0.95, 1.6, 7.01], [-3.11, 0.02, 7.01], [-4.97, 2.87, 7.97], [-2.48, 1.43, 8.13], [-4.1, 1.6, 9.12], [-6.5, 2.75, 9.12], [-4.3, 4.25, 9.12], [-2.48, 4.3, 9.94], [-4.97, 2.87, 10.84], [-0.86, 1.25, 11.63], [-3.46, 0.12, 11.63], [-3.13, 2.93, 11.63], [-2.48, 1.43, 12.53], [-2.48, 4.3, 12.83], [-1.62, 0.19, 13.74], [-3.99, 1.31, 13.74], [-1.83, 2.8, 13.74], [-4.97, 2.87, 14.52], [-2.48, 1.43, 15.44], [-5.82, 4.11, 16.22], [-3.46, 2.99, 16.22], [-5.62, 1.5, 16.22], [-4.97, 0.0, 17.13], [-4.97, 2.87, 17.43], [-6.59, 3.05, 18.34], [-3.99, 4.18, 18.34], [-4.32, 1.37, 18.34], [-2.49, 1.43, 19.1], [-2.5, 4.26, 20.04], [-3.38, 2.69, 20.87], [-1.02, 1.54, 20.83], [-3.16, 0.02, 20.78], [-5.0, 2.85, 21.85], [-2.55, 1.37, 21.97], [-4.15, 1.53, 22.88], [-6.52, 2.69, 23.04], [-4.37, 4.29, 22.95], [-5.05, -0.07, 23.53], [-4.96, -0.0, 6.74], [-5.87, -1.62, 7.02], [-3.43, 5.9, 7.01], [-5.59, 4.32, 7.01], [-0.0, 2.87, 7.97], [-4.97, 5.73, 8.13], [-6.58, -2.7, 9.12], [-1.53, 2.75, 9.12], [-6.78, -0.05, 9.12], [-4.96, -0.0, 9.94], [-7.45, -1.43, 10.84], [-3.34, 5.55, 11.63], [-5.94, 4.42, 11.63], [-5.62, -1.37, 11.63], [-4.97, 5.73, 12.53], [-4.97, 0.0, 12.83], [-4.11, 4.49, 13.74], [-6.47, -2.99, 13.74], [-4.32, -1.5, 13.74], [0.0, 2.87, 14.52], [-4.97, 5.73, 15.44], [-0.86, 4.11, 16.22], [-5.94, -1.31, 16.22], [-0.65, 1.5, 16.22], [-7.45, 4.3, 17.13], [0.0, 2.87, 17.43], [-1.62, 3.05, 18.34], [-6.47, -0.12, 18.34], [-6.8, -2.93, 18.34], [-4.96, 5.74, 19.07], [-5.01, -0.01, 20.05], [-5.89, -1.6, 20.82], [-3.49, 5.83, 20.76], [-5.65, 4.3, 20.82], [-0.05, 2.82, 21.84], [-5.01, 5.71, 21.92], [-6.59, -2.73, 22.85], [-1.58, 2.56, 23.03], [-6.95, -0.03, 23.09], [-0.07, 0.01, 23.52], [-7.45, 4.3, 6.74], [-0.91, 6.98, 7.02], [-5.92, 1.6, 7.01], [-0.62, 4.32, 7.01], [-2.48, 7.17, 7.97], [-0.0, 5.73, 8.13], [-1.62, 5.9, 9.12], [-4.01, -1.55, 9.12], [-1.82, -0.05, 9.12], [-7.45, 4.3, 9.94], [-2.48, -1.43, 10.84], [-5.82, 1.25, 11.63], [-0.97, 4.42, 11.63], [-0.65, 7.23, 11.63], [-7.45, 1.43, 12.53], [0.0, 8.6, 12.83], [-6.59, 0.19, 13.74], [-1.51, 5.61, 13.74], [-6.8, 2.8, 13.74], [-2.48, 7.17, 14.52], [0.0, 5.73, 15.44], [-3.34, -0.19, 16.22], [-0.97, 7.29, 16.22], [-3.13, 5.8, 16.22], [-2.48, 4.3, 17.13], [-2.48, 7.17, 17.43], [-4.11, -1.25, 18.34], [-1.51, -0.12, 18.34], [-1.83, 5.67, 18.34], [-0.01, 5.74, 19.11], [-0.02, -0.0, 20.05], [-0.88, 6.98, 20.82], [-5.98, 1.53, 20.88], [-0.69, 4.29, 20.89], [-2.52, 7.13, 21.76], [-0.05, 5.71, 22.02], [-1.66, 5.87, 22.85], [-4.06, -1.6, 22.85], [-1.91, -0.1, 22.93], [-2.5, 4.24, 23.44], [-4.29, 1.79, 36.55], [-6.59, 1.4, 36.16], [-4.49, 0.19, 36.12], [-3.54, -0.36, 34.5], [-4.39, 1.85, 34.14], [-2.3, 0.64, 33.8], [-5.79, 0.94, 32.4], [-3.69, -0.27, 32.05], [-4.58, 1.96, 31.7], [-3.6, 1.39, 30.29], [-5.97, 1.04, 29.94], [-3.87, -0.18, 29.57], [-5.86, 2.69, 28.16], [-3.74, 1.47, 27.84], [-6.11, 1.12, 27.46], [-5.12, 0.56, 25.88], [-6.0, 2.76, 25.76], [-3.84, 1.54, 25.46], [-5.78, -0.79, 36.55], [-0.63, 3.12, 36.16], [-5.98, -2.39, 36.12], [-5.03, 5.66, 34.5], [-5.88, -0.73, 34.14], [-3.79, -1.94, 33.8], [-7.28, -1.64, 32.4], [-5.18, -2.85, 32.05], [-6.07, -0.62, 31.7], [-5.09, -1.19, 30.29], [-0.01, 2.76, 29.93], [-5.36, -2.75, 29.57], [-7.35, 0.12, 28.16], [-5.23, -1.1, 27.81], [-0.14, 2.84, 27.46], [-6.62, -2.02, 25.87], [-0.01, 4.49, 25.76], [-5.32, -1.06, 25.49], [-7.27, -3.37, 36.55], [-2.12, 0.54, 36.16], [-0.02, 7.93, 36.12], [-6.52, 3.08, 34.5], [-7.37, -3.31, 34.14], [-5.28, 4.08, 33.8], [-1.32, 0.08, 32.4], [-6.67, 3.17, 32.05], [-0.11, 1.1, 31.7], [-6.58, -3.77, 30.29], [-1.5, 0.18, 29.94], [-6.84, 3.27, 29.57], [-1.39, 1.84, 28.16], [-6.73, -3.69, 27.81], [-1.63, 0.26, 27.47], [-0.66, -0.31, 25.89], [-1.52, 1.93, 25.77], [-6.82, -3.62, 25.49], [-2.8, 4.37, 36.55], [-5.1, 3.98, 36.16], [-3.0, 2.77, 36.12], [-2.05, 2.22, 34.5], [-2.9, 4.43, 34.14], [-0.81, 3.22, 33.8], [-4.3, 3.52, 32.4], [-2.2, 2.31, 32.05], [-3.09, 4.54, 31.7], [-2.11, 3.97, 30.29], [-4.48, 3.62, 29.94], [-2.38, 2.41, 29.57], [-4.37, 5.28, 28.17], [-2.25, 4.06, 27.82], [-4.62, 3.69, 27.47], [-3.65, 3.13, 25.89], [-4.5, 5.34, 25.8], [-2.37, 4.13, 25.52], [-1.31, 6.95, 36.55], [-3.61, -2.04, 36.16], [-1.51, 5.35, 36.12], [-0.56, 4.8, 34.5], [-1.41, 7.01, 34.14], [-6.77, 1.5, 33.8], [-2.81, 6.1, 32.4], [-0.71, 4.89, 32.05], [-1.6, 7.12, 31.7], [-0.62, 6.55, 30.29], [-2.99, 6.2, 29.94], [-0.89, 4.99, 29.57], [-2.88, -0.74, 28.17], [-0.76, 6.63, 27.85], [-3.12, 6.28, 27.48], [-2.15, 5.73, 25.91], [-2.99, -0.67, 25.79], [-0.88, 6.69, 25.49]], "largest_force_eV_per_A": 0.046}, "run_times": ["structure search with the learned potential PET-MAD and D3 (210 atoms): 649 s on 16 vCPUs (AMD EPYC).", "r²SCAN+rVV10 potentials and edges of a bulk crystal in our DFT code (10 atoms): 5 s on 16 vCPUs (AMD EPYC).", "HSE06 band edges of a bulk crystal in our DFT code (10 atoms): 26 s on 16 vCPUs (Intel Xeon).", "r²SCAN+rVV10 relaxation of a slab in our DFT code, 3 runs (90 to 210 atoms): 34 to 739 s each on 16 vCPUs (AMD EPYC).", "r²SCAN+rVV10 single point of a slab in our DFT code, 3 runs (90 to 210 atoms): 43 to 286 s each on 16 vCPUs (AMD EPYC)."]}